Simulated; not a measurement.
{"subject": "Diffusion of the O vacancy, at charge 0, along the Σ13 (510)[001] symmetric tilt boundary of MgO (rock salt)", "series": ["Vacancies, alone or with a guest, diffusing along the Σ13 (510)[001] symmetric tilt boundary of MgO (rock salt), in which the moving element or its charge changes", "Diffusion of the O vacancy, at charge 0, along grain boundaries of MgO (rock salt), in which the boundary changes"], "method": "Plane-wave PAW r²SCAN, at a cutoff of 540 eV, with no spin–orbit coupling, zero-point energy, tunnelling or entropy. The periodic cell has 292 sites and one defect, 8.4 Å from its images. Its size is fixed, as are the atoms at its second boundary, 16.5 Å away. The perfect crystal's cell has 128 sites, and meshes that are about as dense. A learned potential proposed the defect's forms and the hops between them, some of several atoms at once, within about 4.5 Å of the boundary. An optimiser of ours then relaxed on r²SCAN's forces the forms that might be lowest, and the forms and saddles of the lowest routes, aiming at 0.03 eV/Å, on 3 k-points and with a Gaussian smearing of 0.01 eV. Those runs had no spin. For some lesser hop it found only a path that stays under the route's top, and no saddle. Hops in which atoms pass from site to site in a ring round the cell were left out. Each relaxed hop was traced from end to end, in steps that move no atom by more than about 0.7 Å, so a short one may have no points but its ends and its top. No frequencies were calculated. Each energy is a single point on 3 k-points, with a search for lower electronic states, extrapolated from a smearing of 0.01 eV. In the hybrids that search is the program's lighter one. The other methods are such single points on r²SCAN's deciding structures, on 3 k-points, scaled to their own volume of MgO: HSE06 (510 eV, lengths × 0.9995), DD-PBE0 (510 eV, lengths × 0.9958) and PBEsol (510 eV, lengths × 1.0027). Lengths, charges and moments are r²SCAN's. DD-PBE0 is a dielectric-dependent hybrid, whose share of exact exchange, 0.333, is one over r²SCAN's electronic permittivity of the host. Levels are means over the k-points, counted from the perfect crystal's valence edge. One with little share near the defect is the host's. A route is a chain of hops that carries the defect on without end, at least partly along the named direction, and its migration barrier is its highest point over that defect's lowest form. Of the host's atoms only O was sent from site to site, so forms and routes with antisites weren't sought, though any that turned up count. They could raise or lower the barrier. The clean boundary has the crystal's composition, and a strongly bound defect may mean that a real one doesn't. Each migration barrier counts from the lowest state in its own cell, so where the boundary binds the mover it can have a higher one than the crystal and still carry more.", "known_errors": "In random cases with a gap, a second search, twice as hard and on another potential, changed the easiest direction's value by 0.14 eV on average (10% of the mean value), and by over 0.1 eV in 2 of 12, and the other direction's by 0.05 eV on average (3% of the mean value), and by over 0.1 eV in 1 of 10. In tests, mostly of metals' grain boundaries, a new search in a cell of about twice the area changed the easiest direction's value by 0.15 eV on average (8% of the mean value), and by over 0.1 eV in 7 of 12, and the other direction's by 0.13 eV on average (6% of the mean value), and by over 0.1 eV in 3 of 11. One ordered boundary or interface at 0 K isn't a real one, which is more disordered and has many routes.", "lab_check": "This sort missed its lab check, of migration barriers in oxides. The mean error of r²SCAN was 2.69 eV for 6 measured activation energies, none in HfO₂ (75% of their size, with all of ours too low). Differences between movers in one oxide were off by 2.33 eV, or 166% of their measured size. A measured one can include the cost of forming the defect, which a migration barrier doesn't.", "clean_boundary": {"method": "r²SCAN", "crystal": "rock salt", "sigma": 13, "disorientation_deg": 22.62, "energy_J_m2": 1.696, "excess_volume_A": 1.26, "work_of_separation_J_m2": 1.1, "roomiest_hole_radius_A": 2.94, "roomiest_hole_radius_in_the_bulk_A": 1.82, "repeat_in_coincidence_cells": 1, "found_by": "A search of 499 trials on interatomic potentials, ranked by the learned PET-MAD, varied the grains' slide, the boundary's number of atoms and its repeat, at the crystal's composition. r²SCAN relaxed the lowest candidates, and this is the lowest of those that ended soundly, or the simplest that ties with it."}, "gap_of_the_perfect_crystal_eV": {"r²SCAN": 5.69, "HSE06": 6.56, "DD-PBE0": 8.27, "PBEsol": 4.62}, "doubts": ["Some of these results are doubtful; see the notes after them."], "in_the_perfect_crystal": [{"defect": "the O vacancy", "searched": {"PET-MAD": {"starts": 5, "forms": 1, "paths": 3}, "r²SCAN": {"forms": 1, "paths": 1}}, "forms": [{"form": "A", "emptiest_O_site_before_it_was_emptied": {"neighbours_A": {"Mg": [2.1, 2.1, 2.1, 2.1, 2.1, 2.1]}, "next_atom_beyond_those_A": 2.97, "Voronoi_volume_A3": 9.3}, "nearest_atom_to_that_site_now_A": 2.12, "levels": {"r²SCAN": {"highest_filled": {"eV": 2.83, "share_near_the_defect": 0.94}, "lowest_empty": {"eV": 6.42, "share_near_the_defect": 0.19}}, "HSE06": {"highest_filled": {"eV": 3.23, "share_near_the_defect": 0.94}, "lowest_empty": {"eV": 7.31, "share_near_the_defect": 0.18}}}, "over_the_lowest_form_eV": {"r²SCAN": 0.0}}], "main_hops": [{"hop": 1, "between_forms": ["A", "A"], "atoms_that_move_A": [["O", 2.99]], "O_at_the_top": {"neighbours_A": {"Mg": [1.8, 1.8]}, "next_atom_beyond_those_A": 2.45, "Voronoi_volume_A3": 10.7, "Bader_charge_e": -1.86, "moment_muB": -0.0}, "levels": {"r²SCAN": {"highest_filled": {"eV": 3.78, "share_near_the_defect": 0.94}, "lowest_empty": {"eV": 5.75, "share_near_the_defect": 0.84}}, "HSE06": {"highest_filled": {"eV": 4.3, "share_near_the_defect": 0.94}, "lowest_empty": {"eV": 6.52, "share_near_the_defect": 0.86}}}, "top_over_its_two_ends_eV": {"r²SCAN": [4.68, 4.68]}, "top_over_the_lowest_form_eV": {"r²SCAN": 4.68}}], "lowest_route_in_any_direction": {"hops_in_a_repeat": 1, "repeat_A": 2.97, "highest_hop": 1, "migration_barrier_eV": {"r²SCAN": 4.68, "HSE06": 4.75, "DD-PBE0": 4.95, "PBEsol": 4.25}}}], "at_the_boundary": [{"defect": "the O vacancy", "searched": {"PET-MAD": {"starts": 50, "forms": 18, "paths": 199}, "r²SCAN": {"forms": 16, "paths": 8, "further_tops_looked_at": 22}}, "forms": [{"form": "A", "emptiest_O_site_before_it_was_emptied": {"height_A": 2.06, "neighbours_A": {"Mg": [2.02, 2.04, 2.1, 2.1, 2.13]}, "next_atom_beyond_those_A": 2.93, "Voronoi_volume_A3": 14.0}, "nearest_atom_to_that_site_now_A": 2.05, "levels": {"r²SCAN": {"highest_filled": {"eV": 2.52, "share_near_the_defect": 0.87}, "lowest_empty": {"eV": 4.41, "share_near_the_defect": 0.0}}, "HSE06": {"highest_filled": {"eV": 2.97, "share_near_the_defect": 0.87}, "lowest_empty": {"eV": 5.39, "share_near_the_defect": 0.1}}}, "over_the_lowest_form_eV": {"r²SCAN": 0.0}}, {"form": "B", "emptiest_O_site_before_it_was_emptied": {"height_A": 2.53, "neighbours_A": {"Mg": [2.03, 2.07, 2.08, 2.1, 2.1]}, "next_atom_beyond_those_A": 2.92, "Voronoi_volume_A3": 13.6}, "nearest_atom_to_that_site_now_A": 2.06, "levels": {"r²SCAN": {"highest_filled": {"eV": 2.72, "share_near_the_defect": 0.88}, "lowest_empty": {"eV": 4.4, "share_near_the_defect": 0.0}}, "HSE06": {"highest_filled": {"eV": 3.2, "share_near_the_defect": 0.89}, "lowest_empty": {"eV": 5.37, "share_near_the_defect": 0.11}}}, "over_the_lowest_form_eV": {"r²SCAN": 0.05}}, {"form": "C", "emptiest_O_site_before_it_was_emptied": {"height_A": 0.97, "neighbours_A": {"Mg": [1.92, 1.98, 2.07, 2.1, 2.1]}, "next_atom_beyond_those_A": 2.8, "Voronoi_volume_A3": 11.5}, "nearest_atom_to_that_site_now_A": 1.84, "levels": {"r²SCAN": {"highest_filled": {"eV": 2.79, "share_near_the_defect": 0.88}, "lowest_empty": {"eV": 4.42, "share_near_the_defect": 0.0}}}, "over_the_lowest_form_eV": {"r²SCAN": 0.07}}, {"form": "D", "emptiest_O_site_before_it_was_emptied": {"height_A": 1.58, "neighbours_A": {"Mg": [2.05, 2.06, 2.1, 2.1, 2.18]}, "next_atom_beyond_those_A": 2.93, "Voronoi_volume_A3": 12.0}, "nearest_atom_to_that_site_now_A": 2.08, "levels": {"r²SCAN": {"highest_filled": {"eV": 2.53, "share_near_the_defect": 0.87}, "lowest_empty": {"eV": 4.41, "share_near_the_defect": 0.0}}}, "over_the_lowest_form_eV": {"r²SCAN": 0.08}}, {"form": "E", "emptiest_O_site_before_it_was_emptied": {"height_A": 2.86, "neighbours_A": {"Mg": [2.01, 2.1, 2.1, 2.11, 2.13, 2.21]}, "next_atom_beyond_those_A": 2.89, "Voronoi_volume_A3": 9.4}, "nearest_atom_to_that_site_now_A": 1.99, "levels": {"r²SCAN": {"highest_filled": {"eV": 2.46, "share_near_the_defect": 0.93}, "lowest_empty": {"eV": 4.41, "share_near_the_defect": 0.0}}}, "over_the_lowest_form_eV": {"r²SCAN": 0.44}}, {"form": "F", "emptiest_O_site_before_it_was_emptied": {"height_A": 1.15, "neighbours_A": {"Mg": [2.04, 2.06, 2.1, 2.1, 2.22, 2.29]}, "next_atom_beyond_those_A": 2.94, "Voronoi_volume_A3": 9.9}, "nearest_atom_to_that_site_now_A": 2.04, "levels": {"r²SCAN": {"highest_filled": {"eV": 2.66, "share_near_the_defect": 0.91}, "lowest_empty": {"eV": 4.4, "share_near_the_defect": 0.0}}}, "over_the_lowest_form_eV": {"r²SCAN": 0.45}}, {"form": "G", "emptiest_O_site_before_it_was_emptied": {"height_A": 3.3, "neighbours_A": {"Mg": [2.07, 2.1, 2.1, 2.1, 2.21, 2.21]}, "next_atom_beyond_those_A": 2.8, "Voronoi_volume_A3": 9.6}, "nearest_atom_to_that_site_now_A": 2.08, "levels": {"r²SCAN": {"highest_filled": {"eV": 2.95, "share_near_the_defect": 0.92}, "lowest_empty": {"eV": 4.41, "share_near_the_defect": 0.02}}}, "over_the_lowest_form_eV": {"r²SCAN": 0.56}}, {"form": "H", "emptiest_O_site_before_it_was_emptied": {"height_A": 3.7, "neighbours_A": {"Mg": [2.07, 2.08, 2.1, 2.1, 2.12, 2.14]}, "next_atom_beyond_those_A": 2.96, "Voronoi_volume_A3": 9.3}, "nearest_atom_to_that_site_now_A": 2.07, "levels": {"r²SCAN": {"highest_filled": {"eV": 2.79, "share_near_the_defect": 0.93}, "lowest_empty": {"eV": 4.41, "share_near_the_defect": 0.0}}}, "over_the_lowest_form_eV": {"r²SCAN": 0.66}}, {"form": "I", "emptiest_O_site_before_it_was_emptied": {"height_A": 4.15, "neighbours_A": {"Mg": [2.08, 2.09, 2.1, 2.1, 2.1, 2.11]}, "next_atom_beyond_those_A": 2.92, "Voronoi_volume_A3": 9.2}, "nearest_atom_to_that_site_now_A": 2.1, "levels": {"r²SCAN": {"highest_filled": {"eV": 2.81, "share_near_the_defect": 0.93}, "lowest_empty": {"eV": 4.42, "share_near_the_defect": 0.0}}}, "over_the_lowest_form_eV": {"r²SCAN": 0.67}}], "main_hops": [{"hop": 1, "between_forms": ["A", "D"], "atoms_that_move_A": [["O", 2.95]], "O_at_the_top": {"height_A": 1.98, "neighbours_A": {"Mg": [1.85, 1.87]}, "next_atom_beyond_those_A": 2.31, "Voronoi_volume_A3": 14.2, "Bader_charge_e": -1.91, "moment_muB": -0.01}, "levels": {"r²SCAN": {"highest_filled": {"eV": 3.27, "share_near_the_defect": 0.71}, "lowest_empty": {"eV": 4.26, "share_near_the_defect": 0.38}}, "HSE06": {"highest_filled": {"eV": 3.86, "share_near_the_defect": 0.71}, "lowest_empty": {"eV": 5.12, "share_near_the_defect": 0.56}}}, "top_over_its_two_ends_eV": {"r²SCAN": [3.22, 3.14]}, "top_over_the_lowest_form_eV": {"r²SCAN": 3.22}}, {"hop": 2, "between_forms": ["A", "D"], "atoms_that_move_A": [["O", 2.95]], "O_at_the_top": {"height_A": 1.98, "neighbours_A": {"Mg": [1.85, 1.87]}, "next_atom_beyond_those_A": 2.31, "Voronoi_volume_A3": 14.2, "Bader_charge_e": -1.91, "moment_muB": -0.01}, "levels": {"r²SCAN": {"highest_filled": {"eV": 3.27, "share_near_the_defect": 0.71}, "lowest_empty": {"eV": 4.25, "share_near_the_defect": 0.37}}, "HSE06": {"highest_filled": {"eV": 3.87, "share_near_the_defect": 0.71}, "lowest_empty": {"eV": 5.12, "share_near_the_defect": 0.56}}}, "top_over_its_two_ends_eV": {"r²SCAN": [3.22, 3.14]}, "top_over_the_lowest_form_eV": {"r²SCAN": 3.22}}, {"hop": 3, "between_forms": ["A", "B"], "atoms_that_move_A": [["O", 2.96]], "O_at_the_top": {"height_A": 1.38, "neighbours_A": {"Mg": [1.84, 1.84]}, "next_atom_beyond_those_A": 3.34, "Voronoi_volume_A3": 22.8, "moment_muB": 0.03}, "levels": {"r²SCAN": {"highest_filled": {"eV": 3.5, "share_near_the_defect": 0.84}, "lowest_empty": {"eV": 4.41, "share_near_the_defect": 0.17}}}, "top_over_its_two_ends_eV": {"r²SCAN": [3.3, 3.25]}, "top_over_the_lowest_form_eV": {"r²SCAN": 3.3}}, {"hop": 4, "between_forms": ["F", "D"], "atoms_that_move_A": [["O", 3.47]], "O_at_the_top": {"height_A": 0.08, "neighbours_A": {"Mg": [1.89, 1.92]}, "next_atom_beyond_those_A": 2.34, "Voronoi_volume_A3": 13.3, "moment_muB": -0.03}, "levels": {"r²SCAN": {"highest_filled": {"eV": 3.33, "share_near_the_defect": 0.88}, "lowest_empty": {"eV": 4.28, "share_near_the_defect": 0.41}}, "HSE06": {"highest_filled": {"eV": 3.9, "share_near_the_defect": 0.9}, "lowest_empty": {"eV": 5.2, "share_near_the_defect": 0.46}}}, "top_over_its_two_ends_eV": {"r²SCAN": [3.18, 3.55]}, "top_over_the_lowest_form_eV": {"r²SCAN": 3.63}}, {"hop": 5, "between_forms": ["F", "C"], "atoms_that_move_A": [["O", 2.94]], "O_at_the_top": {"height_A": 1.17, "neighbours_A": {"Mg": [1.85, 1.87]}, "next_atom_beyond_those_A": 2.36, "Voronoi_volume_A3": 11.4, "Bader_charge_e": -1.97, "moment_muB": -0.02}, "levels": {"r²SCAN": {"highest_filled": {"eV": 3.36, "share_near_the_defect": 0.81}, "lowest_empty": {"eV": 4.13, "share_near_the_defect": 0.59}}, "HSE06": {"highest_filled": {"eV": 4.02, "share_near_the_defect": 0.81}, "lowest_empty": {"eV": 4.95, "share_near_the_defect": 0.61}}}, "top_over_its_two_ends_eV": {"r²SCAN": [3.24, 3.62]}, "top_over_the_lowest_form_eV": {"r²SCAN": 3.69}}], "lowest_route_along_[001]": {"hops_in_a_repeat": 2, "repeat_A": {"[001]": 4.2, "[1-50]": 0.0}, "highest_hop": 2, "migration_barrier_eV": {"r²SCAN": 3.22, "HSE06": 3.3, "DD-PBE0": 3.46, "PBEsol": 2.89}}, "lowest_route_along_[1-50]": {"hops_in_a_repeat": 6, "repeat_A": {"[001]": 4.2, "[1-50]": 10.72}, "highest_hop": 5, "migration_barrier_eV": {"r²SCAN": 3.69, "HSE06": 3.76, "DD-PBE0": 3.98, "PBEsol": 3.28}}}], "result": {"in the perfect crystal": {"migration_barrier_eV": {"r²SCAN": 4.68, "HSE06": 4.75, "DD-PBE0": 4.95, "PBEsol": 4.25}}, "along [001]": {"migration_barrier_eV": {"r²SCAN": 3.22, "HSE06": 3.3, "DD-PBE0": 3.46, "PBEsol": 2.89}}, "along [1-50]": {"migration_barrier_eV": {"r²SCAN": 3.69, "HSE06": 3.76, "DD-PBE0": 3.98, "PBEsol": 3.28}}, "segregation_energy_eV_negative_if_bound": {"r²SCAN": -0.75, "HSE06": -0.65, "DD-PBE0": -0.67, "PBEsol": -0.65}, "easiest_top_over_the_lowest_state_in_the_perfect_crystal_eV": {"r²SCAN": 2.47, "HSE06": 2.65, "DD-PBE0": 2.79, "PBEsol": 2.24}, "easiest_direction_less_the_perfect_crystal_eV": {"r²SCAN": -1.45, "HSE06": -1.45, "DD-PBE0": -1.49, "PBEsol": -1.36}, "agreement": "The methods agree on the sign. In r²SCAN, HSE06, DD-PBE0 and PBEsol the migration barrier is lower along the boundary. They span 0.13 eV, or 9% of the largest.", "with_the_segregation_energy_counted": {"about": "That difference plus the segregation energy is the change in the activation energy of the flux that this defect carries, while it's dilute and in equilibrium with the perfect crystal. A strongly bound one soon fills its sites, and then gains less. Another defect may carry more.", "easiest_direction_less_the_perfect_crystal_eV": {"r²SCAN": -2.2, "HSE06": -2.1, "DD-PBE0": -2.16, "PBEsol": -2.01}, "agreement": "The methods agree on the sign. In r²SCAN, HSE06, DD-PBE0 and PBEsol that flux has a lower activation energy along the boundary. They span 0.19 eV, or 9% of the largest."}, "log10_rates": {"about": "The common logarithm of (kT/h) exp(−E/kT), per second, with that migration barrier as E. The prefactor is assumed, and entropies and correlation are left out, so it may be off by a few powers of ten. It's for a defect that is already there.", "at_400_C": {"easiest direction": {"r²SCAN": -11.0, "HSE06": -11.6, "DD-PBE0": -12.8, "PBEsol": -8.5, "spread": 4.3}, "perfect crystal": {"r²SCAN": -21.9, "HSE06": -22.4, "DD-PBE0": -23.9, "PBEsol": -18.7, "spread": 5.2}}, "at_1000_C": {"easiest direction": {"r²SCAN": 0.7, "HSE06": 0.4, "DD-PBE0": -0.3, "PBEsol": 2.0, "spread": 2.3}, "perfect crystal": {"r²SCAN": -5.1, "HSE06": -5.4, "DD-PBE0": -6.2, "PBEsol": -3.4, "spread": 2.8}}}}, "structures": {"of": "the O vacancy, at the boundary, relaxed in r²SCAN", "cell_A": [[8.4075, 0.0, 0.0], [4.2038, 10.7176, 0.0], [-2.1019, -2.0611, 32.6213]], "boundary_at_z_A": 16.31, "symbols": "Mg Mg Mg Mg Mg Mg Mg Mg Mg Mg Mg Mg O O O O O O O O O O O O Mg Mg Mg Mg Mg Mg Mg Mg Mg Mg Mg Mg Mg Mg Mg Mg Mg Mg Mg Mg Mg Mg Mg Mg Mg Mg Mg Mg Mg Mg Mg Mg Mg Mg Mg Mg Mg Mg Mg Mg Mg Mg Mg Mg Mg Mg Mg Mg Mg Mg Mg Mg Mg Mg Mg Mg Mg Mg Mg Mg Mg Mg Mg Mg Mg Mg Mg Mg Mg Mg Mg Mg Mg Mg Mg Mg Mg Mg Mg Mg Mg Mg Mg Mg Mg Mg Mg Mg Mg Mg Mg Mg Mg Mg Mg Mg Mg Mg Mg Mg Mg Mg Mg Mg Mg Mg Mg Mg Mg Mg Mg Mg Mg Mg Mg Mg Mg Mg Mg Mg Mg Mg Mg Mg Mg Mg Mg Mg Mg Mg Mg Mg Mg Mg O O O O O O O O O O O O O O O O O O O O O O O O O O O O O O O O O O O O O O O O O O O O O O O O O O O O O O O O O O O O O O O O O O O O O O O O O O O O O O O O O O O O O O O O O O O O O O O O O O O O O O O O O O O O O O O O O O O O O O O O O O O O O O O O O O O O O", "lowest_form_A": [[0.0, 4.77, 0.74], [2.1, 2.75, 0.94], [0.0, 0.73, 1.41], [0.0, -1.33, 30.79], [2.1, 0.68, 31.26], [0.0, 2.71, 31.46], [4.2, 4.77, 0.74], [6.31, 2.75, 0.94], [4.2, 0.73, 1.41], [4.2, -1.33, 30.79], [6.31, 0.68, 31.26], [4.2, 2.71, 31.46], [2.1, 4.81, 0.75], [0.0, 2.74, 0.93], [2.1, 0.73, 1.37], [2.1, -1.33, 30.83], [0.0, 0.68, 31.27], [2.1, 2.74, 31.45], [6.31, 4.81, 0.75], [4.2, 2.74, 0.93], [6.31, 0.73, 1.37], [6.31, -1.33, 30.83], [4.2, 0.68, 31.27], [6.31, 2.74, 31.45], [2.1, 9.46, 1.89], [0.0, 7.5, 2.36], [2.1, 5.42, 2.64], [0.0, 3.24, 3.09], [2.1, 1.22, 3.49], [0.0, 9.9, 3.94], [2.1, 7.84, 4.36], [0.0, 5.77, 4.75], [2.1, 3.7, 5.13], [0.0, 1.64, 5.57], [2.1, 10.31, 5.99], [0.0, 8.24, 6.41], [2.1, 6.18, 6.81], [0.0, 4.12, 7.21], [2.1, 2.06, 7.62], [0.0, -0.0, 8.05], [2.1, 8.65, 8.47], [0.0, 6.59, 8.88], [2.1, 4.54, 9.28], [0.0, 2.47, 9.68], [2.1, 0.4, 10.1], [-0.0, 9.07, 10.52], [2.1, 7.01, 10.96], [0.0, 4.94, 11.34], [2.1, 2.87, 11.74], [0.0, 0.81, 12.15], [2.1, 9.49, 12.6], [0.0, 7.47, 13.0], [2.1, 5.29, 13.46], [0.0, 3.21, 13.73], [2.1, 1.26, 14.24], [0.0, -0.73, 14.68], [2.1, 7.97, 15.15], [0.0, 5.94, 15.35], [2.1, 5.94, 17.25], [0.0, 7.96, 17.44], [2.1, -0.75, 17.87], [-0.06, 1.27, 18.37], [2.1, 3.25, 18.84], [-0.0, 5.31, 19.16], [2.1, 7.48, 19.6], [0.0, -1.21, 20.0], [2.1, 0.81, 20.52], [0.0, 2.88, 20.88], [2.1, 4.96, 21.26], [0.0, 7.02, 21.65], [2.1, 9.07, 22.09], [-0.01, 0.41, 22.52], [2.1, 2.48, 22.94], [0.0, 4.54, 23.32], [2.1, 6.6, 23.73], [0.0, 8.66, 24.15], [2.1, 0.0, 24.58], [-0.0, 2.06, 24.99], [2.1, 4.12, 25.4], [0.0, 6.19, 25.79], [2.1, 8.25, 26.2], [-0.0, -0.41, 26.63], [2.1, 1.65, 27.07], [0.0, 3.71, 27.46], [2.1, 5.78, 27.84], [0.0, 7.84, 28.26], [2.1, -0.84, 28.71], [0.0, 1.18, 29.11], [2.1, 3.36, 29.57], [0.0, 5.44, 29.84], [2.1, 7.4, 30.31], [6.31, 9.46, 1.89], [4.2, 7.5, 2.36], [6.31, 5.42, 2.64], [4.2, 3.24, 3.09], [6.31, 1.22, 3.49], [4.2, 9.9, 3.94], [6.31, 7.84, 4.36], [4.2, 5.77, 4.75], [6.31, 3.7, 5.13], [4.2, 1.64, 5.57], [6.31, 10.31, 5.99], [4.2, 8.24, 6.41], [6.31, 6.18, 6.81], [4.2, 4.12, 7.21], [6.31, 2.06, 7.62], [4.2, -0.0, 8.05], [6.3, 8.65, 8.47], [4.2, 6.59, 8.88], [6.3, 4.54, 9.28], [4.2, 2.47, 9.68], [6.3, 0.4, 10.1], [4.2, 9.07, 10.52], [6.3, 7.01, 10.96], [4.2, 4.94, 11.34], [6.3, 2.87, 11.73], [4.2, 0.81, 12.15], [6.3, 9.5, 12.6], [4.2, 7.47, 13.0], [6.3, 5.29, 13.46], [4.2, 3.21, 13.73], [6.3, 1.25, 14.19], [4.2, -0.73, 14.68], [6.3, 7.96, 15.14], [4.2, 5.94, 15.35], [6.3, 5.94, 17.26], [4.2, 7.96, 17.44], [6.3, -0.74, 17.93], [4.26, 1.27, 18.36], [6.31, 3.24, 18.89], [4.2, 5.31, 19.15], [6.3, 7.48, 19.6], [4.2, -1.21, 20.0], [6.3, 0.82, 20.46], [4.2, 2.88, 20.87], [6.3, 4.96, 21.27], [4.2, 7.02, 21.65], [6.3, 9.07, 22.1], [4.21, 0.41, 22.52], [6.3, 2.48, 22.93], [4.2, 4.54, 23.32], [6.3, 6.6, 23.73], [4.2, 8.66, 24.15], [6.3, 0.0, 24.58], [4.2, 2.06, 24.99], [6.3, 4.12, 25.4], [4.2, 6.19, 25.79], [6.3, 8.25, 26.21], [4.2, -0.41, 26.63], [6.31, 1.65, 27.07], [4.2, 3.71, 27.46], [6.31, 5.78, 27.84], [4.2, 7.84, 28.26], [6.31, -0.84, 28.71], [4.2, 1.18, 29.11], [6.31, 3.36, 29.57], [4.2, 5.44, 29.84], [6.31, 7.4, 30.31], [0.0, 9.46, 1.85], [2.1, 7.48, 2.32], [0.0, 5.4, 2.65], [2.1, 3.25, 3.08], [0.0, 1.21, 3.49], [2.1, 9.9, 3.94], [0.0, 7.84, 4.37], [2.1, 5.77, 4.74], [0.0, 3.71, 5.14], [2.1, 1.65, 5.57], [0.0, 10.31, 5.99], [2.1, 8.24, 6.41], [0.0, 6.18, 6.81], [2.1, 4.12, 7.21], [0.0, 2.06, 7.62], [2.1, -0.0, 8.04], [0.0, 8.65, 8.46], [2.1, 6.59, 8.88], [0.0, 4.54, 9.28], [2.1, 2.47, 9.68], [0.0, 0.41, 10.1], [2.1, 9.07, 10.52], [0.0, 7.0, 10.95], [2.1, 4.95, 11.35], [-0.0, 2.88, 11.72], [2.1, 0.81, 12.15], [0.0, 9.49, 12.6], [2.1, 7.46, 13.01], [0.0, 5.31, 13.44], [2.1, 3.24, 13.77], [-0.01, 1.25, 14.23], [2.1, -0.75, 14.71], [0.0, 7.98, 15.17], [2.1, 5.91, 15.34], [-0.0, 5.91, 17.27], [2.1, 7.98, 17.46], [-0.0, -0.73, 17.89], [-0.01, 3.24, 18.85], [2.1, 5.32, 19.17], [-0.0, 7.47, 19.6], [2.1, -1.19, 20.0], [0.01, 0.82, 20.45], [2.1, 2.87, 20.88], [0.0, 4.95, 21.26], [2.1, 7.02, 21.65], [-0.0, 9.08, 22.09], [2.1, 0.41, 22.53], [0.0, 2.47, 22.93], [2.1, 4.54, 23.33], [0.0, 6.6, 23.73], [2.1, 8.66, 24.14], [-0.0, 0.0, 24.57], [2.1, 2.06, 24.99], [0.0, 4.12, 25.39], [2.1, 6.19, 25.79], [0.0, 8.25, 26.2], [2.1, -0.41, 26.63], [0.0, 1.65, 27.06], [2.1, 3.71, 27.46], [0.0, 5.78, 27.83], [2.1, 7.84, 28.26], [0.0, -0.84, 28.7], [2.1, 1.19, 29.11], [0.0, 3.35, 29.55], [2.1, 5.42, 29.88], [0.0, 7.4, 30.34], [4.2, 9.46, 1.85], [6.31, 7.48, 2.32], [4.2, 5.4, 2.65], [6.31, 3.25, 3.08], [4.2, 1.21, 3.49], [6.31, 9.9, 3.94], [4.2, 7.84, 4.37], [6.31, 5.77, 4.74], [4.2, 3.71, 5.14], [6.31, 1.65, 5.57], [4.2, 10.31, 5.99], [6.31, 8.24, 6.41], [4.2, 6.18, 6.81], [6.31, 4.12, 7.21], [4.2, 2.06, 7.62], [6.3, -0.0, 8.04], [4.2, 8.65, 8.46], [6.3, 6.59, 8.88], [4.2, 4.54, 9.28], [6.3, 2.47, 9.68], [4.2, 0.41, 10.1], [6.3, 9.07, 10.52], [4.2, 7.0, 10.95], [6.3, 4.95, 11.35], [4.2, 2.88, 11.72], [6.3, 0.81, 12.14], [4.2, 9.49, 12.6], [6.3, 7.46, 13.01], [4.2, 5.31, 13.44], [6.3, 3.24, 13.77], [4.21, 1.25, 14.23], [6.3, -0.74, 14.72], [4.2, 7.98, 15.17], [6.3, 5.91, 15.34], [4.2, 5.91, 17.27], [6.3, 7.98, 17.45], [4.2, -0.73, 17.89], [6.3, 1.26, 18.37], [4.21, 3.24, 18.85], [6.3, 5.32, 19.17], [4.2, 7.47, 19.6], [6.3, -1.21, 20.01], [4.19, 0.82, 20.45], [6.3, 2.88, 20.89], [4.2, 4.95, 21.26], [6.3, 7.02, 21.66], [4.21, 9.08, 22.09], [6.3, 0.41, 22.51], [4.2, 2.47, 22.93], [6.3, 4.54, 23.33], [4.2, 6.6, 23.73], [6.3, 8.66, 24.15], [4.2, 0.0, 24.57], [6.3, 2.06, 24.99], [4.2, 4.12, 25.39], [6.3, 6.19, 25.79], [4.2, 8.25, 26.2], [6.3, -0.41, 26.63], [4.2, 1.65, 27.06], [6.3, 3.71, 27.46], [4.2, 5.78, 27.83], [6.31, 7.84, 28.26], [4.2, -0.84, 28.7], [6.31, 1.19, 29.11], [4.2, 3.35, 29.55], [6.31, 5.42, 29.88], [4.2, 7.4, 30.34]], "top_of_the_easiest_route_A": [[0.0, 4.77, 0.74], [2.1, 2.75, 0.94], [0.0, 0.73, 1.41], [0.0, -1.33, 30.79], [2.1, 0.68, 31.26], [0.0, 2.71, 31.46], [4.2, 4.77, 0.74], [6.31, 2.75, 0.94], [4.2, 0.73, 1.41], [4.2, -1.33, 30.79], [6.31, 0.68, 31.26], [4.2, 2.71, 31.46], [2.1, 4.81, 0.75], [0.0, 2.74, 0.93], [2.1, 0.73, 1.37], [2.1, -1.33, 30.83], [0.0, 0.68, 31.27], [2.1, 2.74, 31.45], [6.31, 4.81, 0.75], [4.2, 2.74, 0.93], [6.31, 0.73, 1.37], [6.31, -1.33, 30.83], [4.2, 0.68, 31.27], [6.31, 2.74, 31.45], [2.1, 9.46, 1.89], [-0.0, 7.5, 2.35], [2.1, 5.41, 2.63], [-0.0, 3.24, 3.09], [2.1, 1.22, 3.49], [-0.0, 9.9, 3.93], [2.1, 7.83, 4.35], [-0.0, 5.76, 4.74], [2.1, 3.7, 5.13], [-0.01, 1.64, 5.56], [2.1, 10.3, 5.98], [-0.01, 8.23, 6.4], [2.09, 6.17, 6.8], [-0.01, 4.11, 7.2], [2.09, 2.05, 7.62], [-0.01, -0.01, 8.04], [2.09, 8.64, 8.46], [-0.01, 6.58, 8.87], [2.09, 4.52, 9.27], [-0.01, 2.46, 9.67], [2.09, 0.39, 10.09], [-0.01, 9.05, 10.51], [2.09, 6.99, 10.95], [-0.01, 4.93, 11.34], [2.09, 2.85, 11.73], [-0.01, 0.8, 12.15], [2.08, 9.48, 12.58], [-0.01, 7.44, 12.99], [2.09, 5.28, 13.44], [-0.01, 3.19, 13.73], [2.09, 1.28, 14.28], [-0.05, -0.75, 14.65], [2.08, 7.95, 15.13], [-0.0, 5.89, 15.34], [2.1, 5.92, 17.24], [-0.02, 7.86, 17.42], [1.91, -0.71, 17.11], [-0.07, 1.31, 18.34], [2.11, 3.36, 18.85], [-0.0, 5.34, 19.17], [2.08, 7.52, 19.6], [0.07, -1.2, 20.02], [2.2, 0.73, 20.38], [0.04, 2.87, 20.87], [2.11, 4.98, 21.27], [-0.0, 7.05, 21.66], [2.1, 9.1, 22.1], [0.03, 0.42, 22.51], [2.12, 2.47, 22.92], [0.01, 4.55, 23.33], [2.11, 6.61, 23.74], [0.01, 8.67, 24.16], [2.11, 0.02, 24.59], [0.01, 2.07, 24.99], [2.11, 4.13, 25.4], [0.01, 6.19, 25.79], [2.11, 8.26, 26.21], [0.01, -0.41, 26.64], [2.11, 1.65, 27.08], [0.01, 3.71, 27.46], [2.11, 5.78, 27.84], [0.0, 7.85, 28.26], [2.11, -0.84, 28.71], [0.0, 1.19, 29.11], [2.1, 3.36, 29.57], [0.0, 5.44, 29.84], [2.1, 7.4, 30.31], [6.3, 9.46, 1.89], [4.2, 7.5, 2.35], [6.3, 5.41, 2.63], [4.2, 3.24, 3.09], [6.3, 1.22, 3.49], [4.2, 9.9, 3.93], [6.3, 7.83, 4.35], [4.2, 5.76, 4.74], [6.3, 3.7, 5.13], [4.2, 1.64, 5.56], [6.3, 10.3, 5.98], [4.2, 8.23, 6.4], [6.3, 6.17, 6.8], [4.2, 4.11, 7.2], [6.3, 2.05, 7.62], [4.19, -0.01, 8.04], [6.3, 8.64, 8.45], [4.19, 6.58, 8.87], [6.3, 4.52, 9.27], [4.19, 2.46, 9.67], [6.29, 0.39, 10.09], [4.19, 9.05, 10.51], [6.29, 6.99, 10.94], [4.19, 4.93, 11.34], [6.29, 2.85, 11.72], [4.18, 0.8, 12.15], [6.29, 9.47, 12.54], [4.18, 7.44, 12.99], [6.29, 5.26, 13.45], [4.18, 3.19, 13.73], [6.29, 1.24, 14.18], [4.21, -0.74, 14.67], [6.29, 7.89, 15.1], [4.18, 5.91, 15.34], [6.29, 5.93, 17.25], [4.2, 7.95, 17.44], [6.43, -0.72, 17.9], [4.36, 1.49, 18.2], [6.35, 3.29, 18.92], [4.22, 5.36, 19.18], [6.31, 7.54, 19.62], [4.09, -1.12, 20.02], [6.3, 0.83, 20.47], [4.21, 2.88, 20.89], [6.32, 4.97, 21.29], [4.21, 7.04, 21.66], [6.31, 9.07, 22.16], [4.22, 0.43, 22.54], [6.32, 2.48, 22.94], [4.21, 4.55, 23.33], [6.31, 6.6, 23.74], [4.2, 8.67, 24.16], [6.32, 0.01, 24.58], [4.21, 2.08, 25.0], [6.32, 4.13, 25.4], [4.21, 6.19, 25.79], [6.31, 8.26, 26.21], [4.21, -0.41, 26.64], [6.31, 1.65, 27.07], [4.21, 3.72, 27.46], [6.31, 5.78, 27.84], [4.21, 7.85, 28.26], [6.31, -0.84, 28.71], [4.21, 1.19, 29.11], [6.31, 3.36, 29.57], [4.21, 5.44, 29.85], [6.31, 7.4, 30.31], [-0.0, 9.46, 1.85], [2.1, 7.47, 2.31], [-0.0, 5.4, 2.65], [2.1, 3.25, 3.08], [-0.0, 1.21, 3.49], [2.1, 9.9, 3.94], [-0.0, 7.83, 4.36], [2.1, 5.76, 4.73], [-0.01, 3.7, 5.13], [2.1, 1.64, 5.56], [-0.01, 10.3, 5.99], [2.09, 8.23, 6.4], [-0.01, 6.17, 6.8], [2.09, 4.11, 7.21], [-0.01, 2.05, 7.62], [2.09, -0.02, 8.04], [-0.01, 8.64, 8.46], [2.09, 6.58, 8.87], [-0.01, 4.52, 9.27], [2.09, 2.45, 9.68], [-0.01, 0.39, 10.09], [2.09, 9.05, 10.51], [-0.02, 6.99, 10.94], [2.09, 4.93, 11.34], [-0.01, 2.86, 11.71], [2.08, 0.78, 12.16], [-0.04, 9.48, 12.6], [2.09, 7.45, 12.99], [-0.02, 5.29, 13.43], [2.09, 3.23, 13.74], [-0.02, 1.22, 14.2], [2.06, -0.73, 14.98], [-0.02, 7.95, 15.14], [2.09, 5.91, 15.33], [-0.01, 5.88, 17.26], [2.06, 8.01, 17.43], [0.0, -0.69, 17.74], [0.02, 3.27, 18.86], [2.1, 5.38, 19.18], [-0.01, 7.55, 19.55], [2.07, -1.28, 20.23], [0.05, 0.82, 20.38], [2.12, 2.87, 20.83], [0.02, 4.98, 21.25], [2.1, 7.04, 21.64], [0.02, 9.08, 22.12], [2.11, 0.43, 22.54], [0.02, 2.48, 22.92], [2.11, 4.55, 23.32], [0.01, 6.61, 23.74], [2.11, 8.67, 24.16], [0.01, 0.01, 24.59], [2.11, 2.08, 25.0], [0.01, 4.13, 25.39], [2.11, 6.19, 25.79], [0.01, 8.25, 26.21], [2.11, -0.41, 26.64], [0.01, 1.66, 27.07], [2.11, 3.72, 27.47], [0.0, 5.79, 27.84], [2.11, 7.85, 28.26], [0.0, -0.84, 28.71], [2.11, 1.2, 29.12], [0.0, 3.35, 29.56], [2.1, 5.42, 29.89], [0.0, 7.4, 30.35], [4.2, 9.46, 1.85], [6.3, 7.47, 2.31], [4.2, 5.4, 2.65], [6.3, 3.25, 3.08], [4.2, 1.21, 3.49], [6.3, 9.9, 3.94], [4.2, 7.83, 4.36], [6.3, 5.76, 4.73], [4.2, 3.7, 5.13], [6.3, 1.64, 5.56], [4.2, 10.3, 5.99], [6.3, 8.23, 6.4], [4.2, 6.17, 6.8], [6.3, 4.11, 7.2], [4.19, 2.05, 7.62], [6.3, -0.02, 8.04], [4.19, 8.64, 8.46], [6.3, 6.58, 8.87], [4.19, 4.52, 9.27], [6.29, 2.46, 9.67], [4.19, 0.39, 10.09], [6.29, 9.05, 10.5], [4.19, 6.99, 10.94], [6.29, 4.93, 11.34], [4.19, 2.86, 11.7], [6.29, 0.79, 12.13], [4.21, 9.48, 12.59], [6.29, 7.46, 13.01], [4.19, 5.3, 13.43], [6.29, 3.22, 13.75], [4.19, 1.22, 14.18], [6.29, -0.77, 14.67], [4.19, 7.95, 15.14], [6.29, 5.86, 15.33], [4.19, 5.93, 17.27], [6.31, 7.99, 17.36], [3.02, 0.23, 18.29], [6.32, 1.29, 18.34], [4.23, 3.32, 18.86], [6.32, 5.36, 19.17], [4.2, 7.5, 19.57], [6.3, -1.17, 19.94], [4.27, 0.86, 20.56], [6.34, 2.9, 20.89], [4.21, 4.98, 21.26], [6.31, 7.0, 21.68], [4.18, 9.08, 22.11], [6.34, 0.43, 22.52], [4.22, 2.5, 22.95], [6.32, 4.54, 23.34], [4.21, 6.61, 23.74], [6.31, 8.66, 24.17], [4.22, 0.02, 24.59], [6.32, 2.07, 25.0], [4.21, 4.13, 25.4], [6.31, 6.19, 25.8], [4.21, 8.25, 26.21], [6.31, -0.41, 26.64], [4.21, 1.66, 27.07], [6.31, 3.71, 27.47], [4.21, 5.79, 27.84], [6.31, 7.85, 28.26], [4.21, -0.84, 28.71], [6.31, 1.19, 29.12], [4.21, 3.35, 29.56], [6.31, 5.42, 29.89], [4.21, 7.4, 30.35]]}, "notes_on_the_results": {"doubts": ["For the O vacancy, at the boundary: the final single point at its highest point along [001] is magnetic, which lowers it by 0.12 eV in r²SCAN, and it wasn't relaxed in that state.", "For the O vacancy, at the boundary: the final single point at its highest point along [1-50] is magnetic, which lowers it by 0.08 eV in r²SCAN, and it wasn't relaxed in that state.", "For the O vacancy, in the perfect crystal: the final single point at its highest point in any direction is magnetic, which lowers it by 0.16 eV in r²SCAN, and it wasn't relaxed in that state."]}, "run_times": ["search for forms and paths on the learned potential PET-MAD (291 atoms): 8,278 s on 16 vCPUs (AMD EPYC).", "r²SCAN relaxations of forms, paths and saddles in the DFT code, 33 runs (291 atoms): 174 to 7,769 s each on 16 vCPUs (AMD EPYC, AMD EPYC 9755, Intel Xeon, Intel Xeon 6975P-C).", "search for forms and paths on the learned potential PET-MAD, 9 runs (127 to 291 atoms): 3 to 6,851 s each on 8 vCPUs (AMD EPYC, Intel Xeon).", "r²SCAN single point, with a search for lower electronic states, in the DFT code, 14 runs (291 atoms): 233 to 5,043 s each on 32 vCPUs (AMD EPYC, AMD EPYC 9755, Intel Xeon).", "HSE06 stresses of the perfect crystal, for its lattice, in the DFT code (2 atoms): 10 s on 16 vCPUs (Intel Xeon).", "HSE06 single point, with a search for lower electronic states, in the DFT code, 6 runs (291 atoms): 75 to 117 s each on one H100.", "r²SCAN electronic permittivity of the perfect crystal (2 atoms): 8 s on 16 vCPUs (Intel Xeon).", "DD-PBE0 stresses of the perfect crystal, for its lattice, in the DFT code (2 atoms): 11 s on 16 vCPUs (AMD EPYC).", "DD-PBE0 single point, with a search for lower electronic states, in the DFT code, 6 runs (291 atoms): 103 to 186 s each on one H100.", "PBEsol stresses of the perfect crystal, for its lattice, in the DFT code (2 atoms): 7 s on 16 vCPUs (Intel Xeon).", "PBEsol single point, with a search for lower electronic states, in the DFT code, 6 runs (291 atoms): 501 to 3,125 s each on 16 vCPUs (AMD EPYC, Intel Xeon).", "r²SCAN single point, with a search for lower electronic states, in the DFT code (292 atoms): 18 s on one H200.", "HSE06 single point, with a search for lower electronic states, in the DFT code, 4 runs (127 to 292 atoms): 18 to 72 s each on one H200.", "DD-PBE0 single point, with a search for lower electronic states, in the DFT code, 4 runs (127 to 292 atoms): 20 to 91 s each on one H200.", "PBEsol single point, with a search for lower electronic states, in the DFT code (292 atoms): 17 s on one H200.", "r²SCAN band edges of the perfect crystal (2 atoms): 8 s on 16 vCPUs (Intel Xeon).", "HSE06 band edges of the perfect crystal (2 atoms): 7 s on 16 vCPUs (Intel Xeon).", "DD-PBE0 band edges of the perfect crystal (2 atoms): 8 s on 16 vCPUs (AMD EPYC).", "PBEsol band edges of the perfect crystal (2 atoms): 5 s on 16 vCPUs (Intel Xeon).", "r²SCAN relaxations of forms, paths and saddles in the DFT code, 2 runs (127 atoms): 193 to 607 s each on 8 vCPUs (AMD EPYC, Intel Xeon).", "r²SCAN single point, with a search for lower electronic states, in the DFT code, 3 runs (127 to 128 atoms): 202 to 1,209 s each on 8 vCPUs (AMD EPYC, Intel Xeon).", "PBEsol single point, with a search for lower electronic states, in the DFT code, 3 runs (127 to 128 atoms): 144 to 320 s each on 8 vCPUs (AMD EPYC, Intel Xeon)."]}